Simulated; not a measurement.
{"material": "P6₃/mmc Ta₂AlC(0001) on R-3c Ga₂O₃(01-12)", "family": "metals on semiconductors and insulators", "design": {"substrate": "Ga2O3 R-3c", "film": "Ta2AlC", "fit": 1}, "method": "One abrupt interface between two stoichiometric slabs in vacuum, at 0 K, with the film strained to the substrate. Indices are on the axes of each space group's standard setting. Each crystal was relaxed beforehand in r²SCAN+rVV10 in VASP. The learned potential PET-MAD ranked its faces and endings, and with D3 chose the arrangement, and but for magnetic metals and some other magnets set the film's thinning and inner displacements and each slab's far face, which DFT holds as they are. r²SCAN+rVV10 in our DFT code (PAW, 480 eV, dipole correction) relaxed up to 6 Å on each side of the interface, and the same atoms of each slab alone, for up to three pairs of endings. The values are those of the pair with the highest work of separation less the cost of its two cuts, which is the potential's less what the bare slabs gain in DFT. Band edges are those of the unstrained bulk crystals in HSE06, plus any spin–orbit shift from r²SCAN in VASP, lined up by the atoms' potentials in each slab's middle, and followed to the interface along any field there.", "check_against_measurements": {"summary": "The barriers were compared with published measurements on 249 pairs, whatever face was measured and with a pair's two barriers related by its measured gap, and were 0.45 eV off for electrons and 0.53 for holes (root mean square), with the largest misses on wide gaps. Their differences between two substrates under one metal beat predicting none, though for electrons only narrowly without the gaps of over 5 eV, but those between two metals on one substrate didn't: they were 0.44 eV off against 0.38, though 70% of those measured at 0.2 eV or more had the right sign. The works were compared with those of 62 pairs, mostly from liquid drops on ceramics or glass and then raised by 28% (the median by which the solid metals' calculated surface energies exceed their liquids' measured surface tensions), and were 0.76 J/m² too high on average, most of all on nitrides, SiC and diamond, and their differences were worse than predicting none (1.04 against 0.54 J/m²). The dipole is unchecked. Where two metals' barriers were calculated to differ by 0.65 eV or more, the measured difference was typically a third of that, so a ranking of metals is the calculation's, and may not hold in real contacts. The 25 electron barriers that were calculated at 0.6 eV or less, with 1.5 eV or more for holes, were 0.5 eV too low on average. About a fifth of the library was added after this comparison: most of its magnets, ordered alloys and semimetals, every crystal of over 24 atoms, and those with Pr, Nd or a noble gas. Eleven electron barriers with those metals, seven of them Cr's, were then 0.77 eV off, or 0.43 without Cr on BN, which was 2.2 eV too low. Three more were stopped unfinished.", "properties": {"electron barrier": {"bar": "missed, with an error in a change of substrate of 0.63 eV, against a bar of 0.40 and 1.31 for predicting no change", "least_change_taken_as_resolved": "0.65 eV"}, "hole barrier": {"bar": "missed, with an error in a change of substrate of 0.80 eV, against a bar of 0.40 and 1.71 for predicting no change", "least_change_taken_as_resolved": "0.8 eV"}}, "failed": {"a barrier's change between two metals on one substrate": "an error of 0.44 eV, against a bar of 0.40 and 0.38 for predicting no change", "work of separation": "an error in a change of 1.04 J/m², against a bar of 0.45 and 0.54 for predicting no change"}}, "known_limit": "Against measurements of liquid metals on crystals with a gap, this method's works of separation did worse than predicting no change. They are those of ideal, clean faces, and can be many times the measured ones, above all on diamond, SiC and nitrides. Our DFT code often warns that a k-mesh, which is shifted off Γ, lacks the crystal's symmetry. For 107 bulk crystals with that warning, the HSE06 gaps were within 0.1 eV of VASP's. Its effect on the slabs is untested.", "warnings": ["Nothing tests how far the two crystals would react in time, or whether this interface could be grown. Other faces, endings or oxygen contents can give very different values."], "caution": "Some of these results are doubtful; see the notes after them.", "substrate": {"formula": "Ga2O3", "space_group": "R-3c", "lattice_lengths_A": [4.985, 4.985, 13.421], "face": "(01-12)", "cells_in_the_ending": 1, "outer_planes_before_relaxing": "O₂, Ga₂ at 0.3 Å, O₂ at 1.1 Å, Ga₂ at 1.9 Å", "on_the_relaxed_bare_face": "each element's outermost atom lies at a depth of 0.0 Å for O and 0.4 Å for Ga", "hse06_gap_eV": 4.63, "r2scan_rvv10_gap_without_spin_orbit_coupling_eV": 3.53, "spin_orbit_coupling_included": true, "bare_ionisation_energy_eV": 8.14, "bare_electron_affinity_eV": 3.51}, "film": {"formula": "Ta2AlC", "space_group": "P6_3/mmc", "lattice_lengths_A": [3.068, 3.068, 13.912], "face": "(0001)", "cells_in_the_ending": 1, "outer_planes_before_relaxing": "Ta, C at 1.3 Å, Ta at 2.5 Å", "on_the_relaxed_bare_face": "each element's outermost atom lies at a depth of 0.0 Å for Ta, 1.2 Å for C and 4.8 Å for Al", "note": "The lattice lengths are the unstrained crystal's, and the bare levels the strained film's.", "bare_work_function_eV": 5.17}, "fit": "10 cells of Ta₂AlC(0001) on 3 of Ga₂O₃(01-12), with [1-100] along [01-1-1], in 79.6 Å² and 230 atoms; the film is strained by +0.1% and −2.5% in the plane and +1.3% along its normal", "values": {"electron_barrier_eV": 0.83, "hole_barrier_eV": 3.8, "work_of_separation_J_per_m2": 3.23, "shortest_distance_across_A": 2.01, "interface_dipole_eV": 0.83}, "standard_errors": {}, "definitions": {"electron_barrier_eV": "The substrate's conduction edge less the Fermi level.", "hole_barrier_eV": "The Fermi level less the substrate's valence edge.", "work_of_separation_J_per_m2": "The energy to part the interface into two relaxed slabs, with the film still strained.", "shortest_distance_across_A": "The shortest distance between an atom of the substrate and one of the film.", "interface_dipole_eV": "How far joining raises the film's levels against the substrate's, from where a common vacuum level puts them."}, "search": ["the learned potential PET-MAD, with D3's dispersion, relaxed 32 placings of 2 pairs of endings, and has a work of separation of 3.51 J/m² for this one", "Ga₂O₃ ends, before relaxing and in one cell of its face, in O₂, Ga₂ at 0.3 Å, O₂ at 1.1 Å, Ga₂ at 1.9 Å", "Ta₂AlC ends, before relaxing and in one cell of its face, in Ta, C at 1.3 Å, Ta at 2.5 Å"], "other_endings": ["in the same DFT with Ta₂AlC ending in Al, Ta at 2.2 Å, which ranks 0.75 J/m² behind: electron barrier 0.42 eV, hole barrier 4.22 eV, dipole +0.41 eV and work of separation 2.56 J/m², with a bare work function of 4.34 eV for Ta₂AlC and Al–O nearest across (its joined cell's furthest atom, of O, moved 0.69 Å; less sure, for the start of a reaction or of mixing)"], "bonding": "shortest distance across 2.01 Å (Ta–O, the film's atom first); contacts within 1.17 times their covalent radii and 0.7 Å of both atoms' shortest: Ta–O 12.6 per nm² at 2.01–2.14 Å, Ta–Ga 5.0 per nm² at 2.66–2.70 Å", "structure": {"cell_A": [[0.0, 5.32, 0.0], [-14.956, 0.0, 0.0], [0.0, 0.0, 44.8]], "symbols": "O O Ga Ga O O Ga Ga O O O O Ga Ga O O Ga Ga O O O O Ga Ga O O Ga Ga O O O O Ga Ga O O Ga Ga O O O O Ga Ga O O Ga Ga O O O O Ga Ga O O Ga Ga O O O O Ga Ga O O Ga Ga O O O O Ga Ga O O Ga Ga O O O O Ga Ga O O Ga Ga O O O O Ga Ga O O Ga Ga O O O O Ga Ga O O Ga Ga O O O O Ga Ga O O Ga Ga O O O O Ga Ga O O Ga Ga O O O O Ga Ga O O Ga Ga O O O O Ga Ga O O Ga Ga O O Al Ta C Ta Al Ta C Ta Al Ta C Ta Al Ta C Ta Al Ta C Ta Al Ta C Ta Al Ta C Ta Al Ta C Ta Al Ta C Ta Al Ta C Ta Al Ta C Ta Al Ta C Ta Al Ta C Ta Al Ta C Ta Al Ta C Ta Al Ta C Ta Al Ta C Ta Al Ta C Ta Al Ta C Ta Al Ta C Ta", "substrate_atoms": 150, "positions_from_the_learned_potential_A": [[-9.24, 3.52, 7.06], [-8.21, 0.87, 7.06], [-7.65, 2.64, 7.49], [-4.81, 5.3, 7.49], [-5.94, 1.43, 8.05], [-6.52, 4.09, 8.05], [-5.03, 2.93, 8.86], [-7.43, 0.27, 8.86], [-8.26, 2.19, 9.3], [-9.19, 4.85, 9.29], [-6.71, 0.43, 10.65], [-5.75, 3.09, 10.65], [-4.98, 4.99, 11.02], [-7.48, 2.33, 11.02], [-8.46, 3.79, 11.78], [-8.99, 1.13, 11.78], [-7.48, 5.26, 12.54], [-4.99, 2.6, 12.54], [-5.74, 4.5, 12.88], [-6.72, 1.84, 12.88], [-9.21, 2.76, 14.31], [-8.23, 0.1, 14.31], [-7.48, 2.0, 14.64], [-4.99, 4.66, 14.64], [-5.97, 0.81, 15.41], [-6.5, 3.47, 15.41], [-4.99, 2.28, 16.17], [-7.48, 4.94, 16.17], [-8.23, 1.52, 16.51], [-9.21, 4.18, 16.51], [-6.72, 5.1, 17.94], [-5.74, 2.44, 17.94], [-4.99, 4.33, 18.27], [-7.48, 1.67, 18.27], [-8.45, 3.13, 19.07], [-8.99, 0.48, 19.06], [-7.5, 4.61, 19.78], [-5.02, 1.96, 19.8], [-5.74, 3.83, 20.11], [-6.72, 1.18, 20.15], [-9.28, 2.12, 21.6], [-8.24, 4.78, 21.57], [-7.6, 1.34, 21.83], [-4.96, 4.04, 21.79], [-5.95, 0.09, 22.57], [-6.51, 2.84, 22.55], [-5.41, 1.63, 23.51], [-7.38, 4.32, 23.5], [-8.03, 0.92, 23.76], [-9.15, 3.56, 23.78], [-4.25, 3.52, 7.06], [-3.22, 0.87, 7.06], [-2.67, 2.64, 7.49], [-14.78, 5.3, 7.49], [-0.96, 1.43, 8.05], [-1.53, 4.09, 8.05], [-0.04, 2.93, 8.86], [-2.45, 0.27, 8.86], [-3.27, 2.19, 9.3], [-4.2, 4.85, 9.29], [-1.72, 0.43, 10.65], [-0.77, 3.09, 10.65], [-14.95, 4.99, 11.02], [-2.49, 2.33, 11.02], [-3.47, 3.79, 11.78], [-4.01, 1.13, 11.78], [-2.49, 5.26, 12.54], [-0.0, 2.6, 12.54], [-0.76, 4.5, 12.88], [-1.74, 1.84, 12.88], [-4.23, 2.76, 14.31], [-3.25, 0.1, 14.31], [-2.49, 2.0, 14.64], [-0.0, 4.66, 14.64], [-0.98, 0.81, 15.41], [-1.51, 3.47, 15.41], [-0.0, 2.28, 16.17], [-2.49, 4.94, 16.17], [-3.25, 1.52, 16.51], [-4.23, 4.18, 16.51], [-1.74, 5.1, 17.94], [-0.76, 2.44, 17.94], [-0.0, 4.33, 18.27], [-2.49, 1.67, 18.27], [-3.47, 3.12, 19.13], [-4.01, 0.46, 19.13], [-2.46, 4.62, 19.8], [-14.94, 1.95, 19.79], [-0.76, 3.84, 20.15], [-1.74, 1.17, 20.11], [-4.24, 2.17, 21.78], [-3.24, 4.83, 21.78], [-2.52, 1.38, 21.79], [-14.84, 4.0, 21.83], [-0.97, 0.18, 22.55], [-1.53, 2.75, 22.57], [-0.1, 1.65, 23.49], [-2.08, 4.29, 23.5], [-2.97, 1.67, 24.76], [-4.51, 4.33, 24.76], [-14.22, 3.52, 7.06], [-13.19, 0.87, 7.06], [-12.64, 2.64, 7.49], [-9.79, 5.3, 7.49], [-10.93, 1.43, 8.05], [-11.5, 4.09, 8.05], [-10.01, 2.93, 8.86], [-12.42, 0.27, 8.86], [-13.24, 2.19, 9.3], [-14.17, 4.85, 9.29], [-11.7, 0.43, 10.65], [-10.74, 3.09, 10.65], [-9.97, 4.99, 11.02], [-12.47, 2.33, 11.02], [-13.44, 3.79, 11.78], [-13.98, 1.13, 11.78], [-12.46, 5.26, 12.54], [-9.97, 2.6, 12.54], [-10.73, 4.5, 12.88], [-11.71, 1.84, 12.88], [-14.2, 2.76, 14.31], [-13.22, 0.1, 14.31], [-12.46, 2.0, 14.64], [-9.97, 4.66, 14.64], [-10.95, 0.81, 15.41], [-11.48, 3.47, 15.41], [-9.97, 2.28, 16.17], [-12.46, 4.94, 16.17], [-13.22, 1.52, 16.51], [-14.2, 4.18, 16.51], [-11.71, 5.1, 17.94], [-10.73, 2.44, 17.94], [-9.97, 4.33, 18.27], [-12.46, 1.67, 18.27], [-13.44, 3.14, 19.06], [-13.98, 0.47, 19.07], [-12.44, 4.62, 19.79], [-9.99, 1.96, 19.79], [-10.72, 3.85, 20.14], [-11.71, 1.19, 20.14], [-14.19, 2.12, 21.57], [-13.16, 4.78, 21.61], [-12.47, 1.35, 21.89], [-9.97, 4.01, 21.89], [-10.95, 0.15, 22.67], [-11.49, 2.81, 22.67], [-10.06, 1.65, 23.56], [-12.37, 4.31, 23.56], [-13.29, 0.9, 23.78], [-14.41, 3.58, 23.77], [-10.48, 4.31, 37.74], [-11.98, 3.42, 35.5], [-10.48, 2.53, 34.23], [-10.48, 4.29, 32.95], [-11.97, 3.39, 30.7], [-10.44, 4.29, 28.51], [-10.44, 2.54, 27.28], [-11.93, 3.46, 26.11], [-13.47, 4.31, 37.74], [-0.01, 3.42, 35.5], [-13.47, 2.53, 34.23], [-13.47, 4.29, 32.95], [-0.01, 3.39, 30.7], [-13.51, 4.3, 28.48], [-13.48, 2.53, 27.16], [-14.9, 3.46, 25.78], [-11.98, 1.65, 37.74], [-13.47, 0.76, 35.5], [-11.97, 5.19, 34.23], [-11.98, 1.63, 32.95], [-13.47, 0.73, 30.7], [-12.0, 1.63, 28.51], [-12.0, 5.2, 27.27], [-13.42, 0.78, 25.77], [-1.51, 4.31, 37.74], [-3.0, 3.42, 35.5], [-1.5, 2.53, 34.23], [-1.51, 4.29, 32.95], [-3.0, 3.39, 30.7], [-1.5, 4.3, 28.41], [-1.46, 2.54, 27.13], [-2.96, 3.48, 25.88], [-0.01, 1.65, 37.74], [-1.51, 0.76, 35.5], [-0.01, 5.19, 34.23], [-0.01, 1.63, 32.95], [-1.5, 0.73, 30.7], [-0.01, 1.63, 28.42], [-14.92, 5.19, 27.14], [-1.47, 0.81, 25.91], [-4.5, 4.31, 37.74], [-5.99, 3.42, 35.5], [-4.5, 2.53, 34.23], [-4.5, 4.29, 32.95], [-5.99, 3.39, 30.7], [-4.49, 4.32, 28.43], [-4.49, 2.58, 27.16], [-6.01, 3.47, 25.91], [-3.0, 1.65, 37.74], [-4.5, 0.76, 35.5], [-3.0, 5.19, 34.23], [-3.0, 1.63, 32.95], [-4.5, 0.73, 30.7], [-3.0, 1.66, 28.43], [-2.99, 5.24, 27.16], [-4.52, 0.82, 25.88], [-7.49, 4.31, 37.74], [-8.98, 3.42, 35.5], [-7.49, 2.53, 34.23], [-7.49, 4.29, 32.95], [-8.98, 3.39, 30.7], [-7.49, 4.29, 28.42], [-7.53, 2.53, 27.14], [-9.03, 3.44, 25.77], [-5.99, 1.65, 37.74], [-7.49, 0.76, 35.5], [-5.99, 5.19, 34.23], [-5.99, 1.63, 32.95], [-7.49, 0.73, 30.7], [-5.99, 1.64, 28.41], [-6.03, 5.2, 27.13], [-7.55, 0.81, 25.78], [-8.98, 1.65, 37.74], [-10.48, 0.76, 35.5], [-8.98, 5.19, 34.23], [-8.98, 1.63, 32.95], [-10.48, 0.73, 30.7], [-8.94, 1.64, 28.48], [-8.96, 5.19, 27.16], [-10.51, 0.8, 26.1]], "relaxed_positions_A": [[-9.24, 3.52, 7.06], [-8.21, 0.87, 7.06], [-7.65, 2.64, 7.49], [-4.81, 5.3, 7.49], [-5.94, 1.43, 8.05], [-6.52, 4.09, 8.05], [-5.03, 2.93, 8.86], [-7.43, 0.27, 8.86], [-8.26, 2.19, 9.3], [-9.19, 4.85, 9.29], [-6.71, 0.43, 10.65], [-5.75, 3.09, 10.65], [-4.98, 4.99, 11.02], [-7.48, 2.33, 11.02], [-8.46, 3.79, 11.78], [-8.99, 1.13, 11.78], [-7.48, 5.26, 12.54], [-4.99, 2.6, 12.54], [-5.74, 4.5, 12.88], [-6.72, 1.84, 12.88], [-9.21, 2.76, 14.31], [-8.23, 0.1, 14.31], [-7.48, 2.0, 14.64], [-4.99, 4.66, 14.64], [-5.97, 0.81, 15.41], [-6.5, 3.47, 15.41], [-4.99, 2.28, 16.17], [-7.48, 4.94, 16.17], [-8.23, 1.52, 16.51], [-9.21, 4.18, 16.51], [-6.72, 5.1, 17.94], [-5.74, 2.44, 17.94], [-4.99, 4.33, 18.27], [-7.48, 1.67, 18.27], [-8.46, 3.14, 19.05], [-9.0, 0.5, 19.04], [-7.49, 4.61, 19.79], [-5.0, 1.94, 19.81], [-5.75, 3.85, 20.1], [-6.73, 1.18, 20.14], [-9.26, 2.13, 21.62], [-8.23, 4.8, 21.55], [-7.61, 1.3, 21.84], [-4.9, 3.98, 21.78], [-5.87, -0.03, 22.67], [-6.51, 2.74, 22.59], [-5.77, 1.5, 23.82], [-7.26, 4.21, 23.63], [-7.81, 0.84, 23.9], [-9.12, 3.63, 23.82], [-4.25, 3.52, 7.06], [-3.22, 0.87, 7.06], [-2.67, 2.64, 7.49], [-14.78, 5.3, 7.49], [-0.96, 1.43, 8.05], [-1.53, 4.09, 8.05], [-0.04, 2.93, 8.86], [-2.45, 0.27, 8.86], [-3.27, 2.19, 9.3], [-4.2, 4.85, 9.29], [-1.72, 0.43, 10.65], [-0.77, 3.09, 10.65], [-14.95, 4.99, 11.02], [-2.49, 2.33, 11.02], [-3.47, 3.79, 11.78], [-4.01, 1.13, 11.78], [-2.49, 5.26, 12.54], [0.0, 2.6, 12.54], [-0.76, 4.5, 12.88], [-1.74, 1.84, 12.88], [-4.23, 2.76, 14.31], [-3.25, 0.1, 14.31], [-2.49, 2.0, 14.64], [0.0, 4.66, 14.64], [-0.98, 0.81, 15.41], [-1.51, 3.47, 15.41], [0.0, 2.28, 16.17], [-2.49, 4.94, 16.17], [-3.25, 1.52, 16.51], [-4.23, 4.18, 16.51], [-1.74, 5.1, 17.94], [-0.76, 2.44, 17.94], [0.0, 4.33, 18.27], [-2.49, 1.67, 18.27], [-3.47, 3.15, 19.04], [-4.01, 0.49, 19.04], [-2.48, 4.6, 19.81], [-14.95, 1.95, 19.79], [-0.75, 3.84, 20.14], [-1.73, 1.19, 20.1], [-4.22, 2.19, 21.57], [-3.26, 4.85, 21.57], [-2.58, 1.32, 21.78], [-14.83, 3.96, 21.84], [-0.97, 0.08, 22.59], [-1.61, 2.63, 22.67], [-0.22, 1.55, 23.63], [-1.72, 4.16, 23.82], [-3.0, 1.64, 24.87], [-4.48, 4.3, 24.87], [-14.22, 3.52, 7.06], [-13.19, 0.87, 7.06], [-12.64, 2.64, 7.49], [-9.79, 5.3, 7.49], [-10.93, 1.43, 8.05], [-11.5, 4.09, 8.05], [-10.01, 2.93, 8.86], [-12.42, 0.27, 8.86], [-13.24, 2.19, 9.3], [-14.17, 4.85, 9.29], [-11.7, 0.43, 10.65], [-10.74, 3.09, 10.65], [-9.97, 4.99, 11.02], [-12.47, 2.33, 11.02], [-13.44, 3.79, 11.78], [-13.98, 1.13, 11.78], [-12.46, 5.26, 12.54], [-9.97, 2.6, 12.54], [-10.73, 4.5, 12.88], [-11.71, 1.84, 12.88], [-14.2, 2.76, 14.31], [-13.22, 0.1, 14.31], [-12.46, 2.0, 14.64], [-9.97, 4.66, 14.64], [-10.95, 0.81, 15.41], [-11.48, 3.47, 15.41], [-9.97, 2.28, 16.17], [-12.46, 4.94, 16.17], [-13.22, 1.52, 16.51], [-14.2, 4.18, 16.51], [-11.71, 5.1, 17.94], [-10.73, 2.44, 17.94], [-9.97, 4.33, 18.27], [-12.46, 1.67, 18.27], [-13.43, 3.16, 19.04], [-13.97, 0.48, 19.05], [-12.45, 4.62, 19.82], [-9.99, 1.96, 19.82], [-10.71, 3.86, 20.15], [-11.72, 1.2, 20.15], [-14.21, 2.14, 21.55], [-13.18, 4.79, 21.62], [-12.52, 1.36, 21.91], [-9.92, 4.02, 21.91], [-10.95, 0.17, 22.66], [-11.49, 2.83, 22.66], [-10.23, 1.71, 23.68], [-12.21, 4.37, 23.68], [-13.32, 0.97, 23.82], [-14.63, 3.5, 23.9], [-10.47, 4.31, 37.83], [-11.97, 3.43, 35.59], [-10.47, 2.53, 34.32], [-10.47, 4.3, 33.04], [-11.97, 3.4, 30.79], [-10.45, 4.31, 28.56], [-10.45, 2.56, 27.33], [-11.94, 3.49, 26.17], [-13.46, 4.31, 37.83], [-0.0, 3.43, 35.59], [-13.46, 2.53, 34.32], [-13.46, 4.3, 33.04], [-0.0, 3.4, 30.79], [-13.48, 4.31, 28.56], [-13.48, 2.54, 27.22], [-14.91, 3.5, 25.96], [-11.97, 1.65, 37.83], [-13.46, 0.77, 35.59], [-11.97, 5.19, 34.32], [-11.97, 1.64, 33.04], [-13.46, 0.74, 30.79], [-11.99, 1.65, 28.56], [-11.99, 5.22, 27.33], [-13.4, 0.75, 25.81], [-1.5, 4.31, 37.83], [-3.0, 3.43, 35.59], [-1.5, 2.53, 34.32], [-1.5, 4.3, 33.04], [-2.99, 3.4, 30.79], [-1.49, 4.3, 28.54], [-1.45, 2.55, 27.26], [-3.02, 3.41, 26.06], [-0.0, 1.65, 37.83], [-1.5, 0.77, 35.59], [-0.0, 5.19, 34.32], [-0.0, 1.64, 33.04], [-1.5, 0.74, 30.79], [0.02, 1.64, 28.51], [-14.91, 5.2, 27.25], [-1.5, 0.8, 26.07], [-4.49, 4.31, 37.83], [-5.99, 3.43, 35.59], [-4.49, 2.53, 34.32], [-4.49, 4.3, 33.04], [-5.98, 3.4, 30.79], [-4.5, 4.31, 28.54], [-4.5, 2.54, 27.31], [-5.98, 3.46, 26.07], [-2.99, 1.65, 37.83], [-4.49, 0.77, 35.59], [-2.99, 5.19, 34.32], [-2.99, 1.64, 33.04], [-4.49, 0.74, 30.79], [-2.98, 1.65, 28.54], [-2.98, 5.2, 27.31], [-4.46, 0.75, 26.06], [-7.48, 4.31, 37.83], [-8.98, 3.43, 35.59], [-7.48, 2.53, 34.32], [-7.48, 4.3, 33.04], [-8.98, 3.4, 30.79], [-7.5, 4.3, 28.51], [-7.53, 2.54, 27.25], [-9.04, 3.41, 25.81], [-5.99, 1.65, 37.83], [-7.48, 0.77, 35.59], [-5.98, 5.19, 34.32], [-5.99, 1.64, 33.04], [-7.48, 0.74, 30.79], [-6.0, 1.64, 28.54], [-6.04, 5.21, 27.26], [-7.52, 0.84, 25.96], [-8.98, 1.65, 37.83], [-10.47, 0.77, 35.59], [-8.98, 5.19, 34.32], [-8.98, 1.64, 33.04], [-10.47, 0.74, 30.79], [-8.96, 1.65, 28.56], [-8.96, 5.2, 27.22], [-10.5, 0.83, 26.17]], "largest_force_eV_per_A": 0.065}, "notes_on_the_results": {"warnings": ["The joined cell has rearranged, moving an atom of O in Ga₂O₃ by 1.4 Å, and another search could end elsewhere.", "The crystals have begun to react or mix, and the values include that. These atoms have lost at least half of their shortest bonds to their own crystal, and are bonded to the other: 2 O of Ga₂O₃ (from Ga to Ta)."]}, "run_times": ["structure search with the learned potential PET-MAD and D3 (230 atoms): 553 s on 16 vCPUs (Intel Xeon).", "r²SCAN+rVV10 potentials and edges of a bulk crystal in our DFT code (10 atoms): 5 s on 16 vCPUs (AMD EPYC).", "HSE06 band edges of a bulk crystal in our DFT code (10 atoms): 7 s on 16 vCPUs (AMD EPYC).", "r²SCAN+rVV10 relaxation of a slab in our DFT code, 5 runs (80 to 230 atoms): 58 to 1,657 s each on 16 vCPUs (AMD EPYC).", "r²SCAN+rVV10 single point of a slab in our DFT code, 5 runs (80 to 230 atoms): 19 to 519 s each on 16 vCPUs (AMD EPYC, Intel Xeon)."]}